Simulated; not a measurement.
{"series": "Paramagnetic C on a cation's site, where that cation's formal charge and the defect's charge add to +3, with S = 1/2", "what_changes": "the host or the site, and with them perhaps the atom that holds the spin", "about": "These values are gathered from the members' own records, and the series may have further members that aren't given here. A pair of members is compared in the methods that have both. The methods disagree on it if two put it in opposite orders, each by more than any stated margin, and it's otherwise too close to tell if one is within that margin. Signs are counted likewise. A percentage is null where the mean size is within the margin. Agreement between methods doesn't show that they're right.", "quantities": [{"quantity": "the isotropic hyperfine coupling of ¹³C, in MHz", "methods_and_checks": ["These are calculated by DFT in VASP, in HSE06, a dielectric-dependent PBE0, r²SCAN and PBEsol, all at HSE06's static structure, with no spin–orbit coupling. Even in the hybrids, a small isotropic part can be off by tens of per cent or more for that reason, as each record's tests on radicals show. Each cell has one k-point. For the same spin density a coupling goes as 1/S. Against measured couplings, HSE06's median error in size was 7% for nuclei other than transition-metal guests' own, which passed our check, and 39% for those, which missed it: d³ and d⁵ ions were too small, and the d⁷ and d⁸ ions of Co, Ni and Cu too large."], "members": [{"member": "C_Al(0) in wurtzite AlN", "HSE06": 122.0, "DD-PBE0": 120.0, "r²SCAN": 180.0}, {"member": "C_Al(0) in α-Al₂O₃", "HSE06": 546.0, "DD-PBE0": 557.0, "r²SCAN": 604.0, "PBEsol": 492.0}, {"member": "C_B(0) in bulk hexagonal BN", "HSE06": 115.0, "DD-PBE0": 116.0, "r²SCAN": 158.0}, {"member": "C_B(0) in cubic BN", "note": "never the lowest charge", "HSE06": 207.0, "DD-PBE0": 200.0, "r²SCAN": 235.0, "PBEsol": 126.0}, {"member": "C_Si(-1) in α-quartz SiO₂", "note": "never the lowest charge", "HSE06": 425.0, "DD-PBE0": 447.0, "r²SCAN": 477.0, "PBEsol": 374.0}, {"member": "C_Si(-1) in β-Si₃N₄", "note": "never the lowest charge", "HSE06": 187.0, "DD-PBE0": 186.0, "r²SCAN": 240.0, "PBEsol": 134.0}]}, {"quantity": "the net spin in the space that is nearer to the guest than to any other atom, in electrons", "methods_and_checks": ["These are calculated by DFT in VASP, in HSE06, a dielectric-dependent PBE0, r²SCAN and PBEsol, all at HSE06's static structure, with no spin–orbit coupling. Even in the hybrids, a small isotropic part can be off by tens of per cent or more for that reason, as each record's tests on radicals show. Each cell has one k-point. For the same spin density a coupling goes as 1/S. Against measured couplings, HSE06's median error in size was 7% for nuclei other than transition-metal guests' own, which passed our check, and 39% for those, which missed it: d³ and d⁵ ions were too small, and the d⁷ and d⁸ ions of Co, Ni and Cu too large."], "members": [{"member": "C_Al(0) in wurtzite AlN", "HSE06": 0.64, "DD-PBE0": 0.638, "r²SCAN": 0.653, "PBEsol": 0.558}, {"member": "C_Al(0) in α-Al₂O₃", "HSE06": 0.714, "DD-PBE0": 0.724, "r²SCAN": 0.722, "PBEsol": 0.666}, {"member": "C_B(0) in bulk hexagonal BN", "HSE06": 0.562, "DD-PBE0": 0.567, "r²SCAN": 0.566, "PBEsol": 0.468}, {"member": "C_B(0) in cubic BN", "note": "never the lowest charge", "HSE06": 0.553, "DD-PBE0": 0.548, "r²SCAN": 0.552, "PBEsol": 0.443}, {"member": "C_Si(-1) in α-quartz SiO₂", "note": "never the lowest charge", "HSE06": 0.667, "DD-PBE0": 0.687, "r²SCAN": 0.671, "PBEsol": 0.62}, {"member": "C_Si(-1) in β-Si₃N₄", "note": "never the lowest charge", "HSE06": 0.641, "DD-PBE0": 0.642, "r²SCAN": 0.65, "PBEsol": 0.554}], "agreement": {"margin": 0.02, "all methods": {"on_each_member's_sign": {"agree": 6, "disagree": 0}, "on_each_pair's_order": {"agree": 12, "disagree": 0, "too_close_to_tell": 3}}, "DD-PBE0 against HSE06": {"on_each_member's_sign": {"agree": 6, "disagree": 0}, "on_each_pair's_order": {"agree": 13, "disagree": 0, "too_close_to_tell": 2}, "mean_difference": 0.00483, "mean_absolute_difference_as_percent_of_the_mean_size": 1.1, "mean_absolute_difference_in_changes_between_members_as_percent_of_their_mean_size": 14.7}, "r²SCAN against HSE06": {"on_each_member's_sign": {"agree": 6, "disagree": 0}, "on_each_pair's_order": {"agree": 12, "disagree": 0, "too_close_to_tell": 3}, "mean_difference": 0.00617, "mean_absolute_difference_as_percent_of_the_mean_size": 1.0, "mean_absolute_difference_in_changes_between_members_as_percent_of_their_mean_size": 7.9}, "PBEsol against HSE06": {"on_each_member's_sign": {"agree": 6, "disagree": 0}, "on_each_pair's_order": {"agree": 13, "disagree": 0, "too_close_to_tell": 2}, "mean_difference": -0.078, "mean_absolute_difference_as_percent_of_the_mean_size": 12.4, "mean_absolute_difference_in_changes_between_members_as_percent_of_their_mean_size": 40.9}}}]}